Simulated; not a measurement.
{"material": "Pm-3m SrTiO₃(100) on Pnma Cs₂S(001)", "family": "junctions of semiconductors and insulators", "design": {"substrate": "Cs2S", "film": "SrTiO3", "fit": 1}, "method": "One abrupt interface between two stoichiometric slabs in vacuum, at 0 K, with the film strained to the substrate. Indices are on the axes of each space group's standard setting. Each crystal was relaxed beforehand in r²SCAN+rVV10 in VASP. The learned potential PET-MAD ranked its faces and endings, and with D3 chose the arrangement, and but for magnetic metals and some other magnets set the film's thinning and inner displacements and each slab's far face, which DFT holds as they are. r²SCAN+rVV10 in our DFT code (PAW, 480 eV, dipole correction) relaxed up to 6 Å on each side of the interface, and the same atoms of each slab alone, for up to three pairs of endings. The values are those of the pair with the highest work of separation less the cost of its two cuts, which is the potential's less what the bare slabs gain in DFT. Band edges are those of the unstrained bulk crystals in HSE06, plus any spin–orbit shift from r²SCAN in VASP, lined up by the atoms' potentials in each slab's middle, and followed to the interface along any field there.", "check_against_measurements": {"summary": "The valence offsets were compared with published measurements on 103 pairs, whatever face was measured, and the conduction offsets on 40, many of them derived from measured gaps. They were 0.91 and 0.93 eV off (root mean square). Half of the valence offsets were within 0.38 eV, but 19 missed by over 1 eV, and the worst by 3.9 eV. Sorted afterwards, those with a face that is said to be made neutral by a partly filled plane, or with a warning of a field, did no better than predicting no change, and those with a gap of over 6 eV were about 1.2 eV off. The work and the dipole are unchecked. About a fifth of the library was added after this comparison: most of its magnets, ordered alloys and semimetals, every crystal of over 24 atoms, and those with Pr, Nd or a noble gas.", "properties": {"valence offset": {"bar": "missed, with a mean error in a change of 0.92 eV, against a bar of 0.35 and 1.76 for predicting no change", "least_change_taken_as_resolved": "0.95 eV"}, "conduction offset": {"bar": "missed, with a mean error in a change of 0.70 eV, against a bar of 0.35 and 1.42 for predicting no change", "least_change_taken_as_resolved": "0.95 eV"}}}, "warnings": ["Nothing tests how far the two crystals would react in time, or whether this interface could be grown. Other faces, endings or oxygen contents can give very different values."], "substrate": {"formula": "Cs2S", "space_group": "Pnma", "lattice_lengths_A": [8.469, 5.354, 10.415], "face": "(001)", "cells_in_the_ending": 1, "outer_planes_before_relaxing": "Cs, S at 0.7 Å, Cs at 1.1 Å, Cs at 2.6 Å", "on_the_relaxed_bare_face": "each element's outermost atom lies at a depth of 0.0 Å for Cs and 0.9 Å for S", "hse06_gap_eV": 3.22, "r2scan_rvv10_gap_without_spin_orbit_coupling_eV": 2.75, "spin_orbit_coupling_included": true, "bare_ionisation_energy_eV": 3.38, "bare_electron_affinity_eV": 0.16}, "film": {"formula": "SrTiO3", "space_group": "Pm-3m", "lattice_lengths_A": [3.902, 3.902, 3.902], "face": "(100)", "cells_in_the_ending": 1, "outer_planes_before_relaxing": "TiO₂, SrO at 2.0 Å", "on_the_relaxed_bare_face": "each element's outermost atom lies at a depth of 0.0 Å for O, 0.1 Å for Ti and 1.8 Å for Sr", "note": "The lattice lengths are the unstrained crystal's, and the bare levels the strained film's.", "hse06_gap_eV": 3.34, "r2scan_rvv10_gap_without_spin_orbit_coupling_eV": 2.27, "spin_orbit_coupling_included": true, "bare_ionisation_energy_eV": 7.1, "bare_electron_affinity_eV": 3.77}, "fit": "6 cells of SrTiO₃(100) on 2 of Cs₂S(001), with [011] along [010], in 90.7 Å² and 198 atoms; the film is strained by +2.3% and −3.0% in the plane and +0.4% along its normal", "values": {"valence_offset_eV": -2.11, "conduction_offset_eV": -2.0, "work_of_separation_J_per_m2": 0.56, "shortest_distance_across_A": 2.37, "interface_dipole_eV": 1.61, "alignment": "staggered (type II), with the lower conduction edge in SrTiO₃ and the higher valence edge in Cs₂S"}, "standard_errors": {}, "definitions": {"valence_offset_eV": "The film's valence edge less the substrate's.", "conduction_offset_eV": "The film's conduction edge less the substrate's.", "work_of_separation_J_per_m2": "The energy to part the interface into two relaxed slabs, with the film still strained.", "shortest_distance_across_A": "The shortest distance between an atom of the substrate and one of the film.", "interface_dipole_eV": "How far joining raises the film's levels against the substrate's, from where a common vacuum level puts them."}, "search": ["the learned potential PET-MAD, with D3's dispersion, relaxed 32 placings of 2 pairs of endings, and has a work of separation of 0.65 J/m² for this one", "Cs₂S ends, before relaxing and in one cell of its face, in Cs, S at 0.7 Å, Cs at 1.1 Å, Cs at 2.6 Å", "SrTiO₃ ends, before relaxing and in one cell of its face, in TiO₂, SrO at 2.0 Å"], "other_endings": ["in the same DFT with SrTiO₃ ending in SrO, TiO₂ at 2.0 Å, which ranks 0.20 J/m² behind: valence offset −0.59 eV, conduction offset −0.48 eV, dipole +0.59 eV and work of separation 0.36 J/m², with a bare ionisation energy of 4.56 eV for SrTiO₃ and Sr–S nearest across (its joined cell's furthest atom, of Cs, moved 0.48 Å)"], "bonding": "shortest distance across 2.37 Å (Ti–S, the film's atom first); contacts within 1.17 times their covalent radii and 0.7 Å of both atoms' shortest: Ti–S 1.1 per nm² at 2.37 Å, Ti–Cs 5.5 per nm² at 2.99–3.84 Å, O–Cs 15.4 per nm² at 3.16–3.55 Å", "structure": {"cell_A": [[5.354, 0.0, 0.0], [0.0, 16.938, 0.0], [0.0, 0.0, 53.76]], "symbols": "Cs S Cs Cs S Cs Cs S Cs Cs S Cs Cs S Cs Cs S Cs Cs S Cs Cs S Cs Cs S Cs Cs S Cs Cs S Cs Cs S Cs Cs S Cs Cs S Cs Cs S Cs Cs S Cs Sr O Ti O O Sr O Ti O O Sr O Ti O O Sr O Ti O O Sr O Ti O O Sr O Ti O O Sr O Ti O O Sr O Ti O O Sr O Ti O O Sr O Ti O O Sr O Ti O O Sr O Ti O O Sr O Ti O O Sr O Ti O O Sr O Ti O O Sr O Ti O O Sr O Ti O O Sr O Ti O O Sr O Ti O O Sr O Ti O O Sr O Ti O O Sr O Ti O O Sr O Ti O O Sr O Ti O O Sr O Ti O O Sr O Ti O O Sr O Ti O O Sr O Ti O O Sr O Ti O O Sr O Ti O O", "substrate_atoms": 48, "positions_from_the_learned_potential_A": [[1.34, 8.8, 7.26], [4.01, 2.08, 8.18], [4.02, 5.47, 8.12], [1.34, 3.07, 9.97], [1.34, 6.48, 10.15], [4.02, 0.19, 10.99], [4.02, 4.45, 12.52], [1.34, 2.18, 13.18], [1.34, 7.21, 13.58], [4.02, 1.26, 15.1], [4.02, 6.29, 15.5], [1.34, 4.02, 16.17], [1.34, 8.25, 17.73], [4.02, 2.05, 18.39], [4.02, 5.49, 18.79], [1.34, 2.98, 20.31], [1.34, 6.42, 20.71], [4.02, 0.22, 21.37], [4.03, 4.48, 23.03], [1.35, 2.25, 23.54], [1.3, 7.47, 24.15], [4.08, 0.88, 25.86], [3.99, 6.52, 26.19], [1.35, 4.28, 26.14], [1.34, 0.33, 7.26], [4.01, 10.55, 8.18], [4.02, 13.94, 8.12], [1.34, 11.54, 9.97], [1.34, 14.95, 10.15], [4.02, 8.66, 10.99], [4.02, 12.92, 12.52], [1.34, 10.65, 13.18], [1.34, 15.68, 13.58], [4.02, 9.72, 15.1], [4.02, 14.75, 15.5], [1.34, 12.48, 16.17], [1.34, 16.72, 17.73], [4.02, 10.52, 18.39], [4.02, 13.96, 18.79], [1.34, 11.45, 20.31], [1.34, 14.89, 20.71], [4.02, 8.69, 21.37], [4.01, 12.73, 22.85], [1.31, 10.55, 23.52], [1.34, 15.74, 23.92], [3.97, 9.91, 26.19], [3.99, 14.59, 25.52], [1.3, 12.75, 26.38], [1.28, 6.93, 46.3], [3.95, 6.92, 46.5], [3.96, 6.93, 44.59], [2.61, 5.51, 44.55], [2.61, 8.33, 44.55], [1.28, 6.93, 42.54], [3.95, 6.92, 42.58], [3.95, 6.92, 40.64], [2.61, 5.51, 40.64], [2.61, 8.33, 40.64], [1.27, 6.92, 38.68], [3.95, 6.92, 38.68], [3.95, 6.92, 36.72], [2.61, 5.51, 36.72], [2.61, 8.33, 36.72], [1.27, 6.92, 34.76], [3.95, 6.92, 34.76], [3.94, 6.98, 32.71], [2.73, 5.38, 32.8], [2.5, 8.24, 32.79], [1.27, 7.0, 30.63], [3.96, 6.95, 30.85], [3.93, 6.95, 28.6], [2.63, 5.44, 28.98], [2.65, 8.27, 28.78], [1.28, 12.58, 46.3], [3.95, 12.56, 46.5], [3.96, 12.57, 44.59], [2.61, 11.15, 44.55], [2.61, 13.98, 44.55], [1.28, 12.57, 42.54], [3.95, 12.57, 42.58], [3.95, 12.57, 40.64], [2.61, 11.16, 40.64], [2.61, 13.98, 40.64], [1.27, 12.57, 38.68], [3.95, 12.57, 38.68], [3.95, 12.57, 36.72], [2.61, 11.16, 36.72], [2.61, 13.98, 36.72], [1.27, 12.57, 34.76], [3.95, 12.57, 34.76], [3.94, 12.56, 32.85], [2.72, 11.05, 32.82], [2.54, 13.87, 32.76], [1.26, 12.61, 30.82], [3.95, 12.41, 30.82], [3.94, 12.67, 29.02], [2.63, 11.09, 28.7], [2.6, 13.92, 28.98], [3.96, 9.76, 46.3], [1.27, 9.74, 46.5], [1.28, 9.75, 44.59], [5.29, 8.33, 44.55], [5.29, 11.16, 44.55], [3.95, 9.75, 42.54], [1.27, 9.74, 42.58], [1.27, 9.75, 40.64], [5.29, 8.33, 40.64], [5.29, 11.16, 40.64], [3.95, 9.75, 38.68], [1.27, 9.75, 38.68], [1.27, 9.75, 36.72], [5.29, 8.33, 36.72], [5.29, 11.16, 36.72], [3.95, 9.75, 34.76], [1.27, 9.75, 34.76], [1.26, 9.76, 32.86], [5.2, 8.46, 32.79], [0.05, 11.25, 32.82], [3.94, 9.69, 30.7], [1.29, 9.78, 30.79], [1.25, 9.82, 28.97], [5.31, 8.3, 28.8], [5.3, 11.1, 28.71], [1.28, 1.29, 46.3], [3.95, 1.27, 46.5], [3.96, 1.28, 44.59], [2.61, 16.8, 44.55], [2.61, 2.69, 44.55], [1.28, 1.28, 42.54], [3.95, 1.27, 42.58], [3.95, 1.28, 40.64], [2.61, 16.8, 40.64], [2.61, 2.69, 40.64], [1.27, 1.28, 38.68], [3.95, 1.28, 38.68], [3.95, 1.28, 36.72], [2.61, 16.8, 36.72], [2.61, 2.69, 36.72], [1.27, 1.28, 34.76], [3.95, 1.28, 34.76], [3.94, 1.34, 32.88], [2.7, 16.69, 32.81], [2.52, 2.56, 32.87], [1.27, 1.3, 30.87], [3.93, 1.3, 30.87], [3.95, 1.38, 29.07], [2.61, 16.78, 28.87], [2.63, 2.64, 28.77], [3.96, 15.4, 46.3], [1.27, 15.39, 46.5], [1.28, 15.4, 44.59], [5.29, 13.98, 44.55], [5.29, 16.8, 44.55], [3.95, 15.4, 42.54], [1.27, 15.39, 42.58], [1.27, 15.39, 40.64], [5.29, 13.98, 40.64], [5.29, 16.8, 40.64], [3.95, 15.39, 38.68], [1.27, 15.39, 38.68], [1.27, 15.39, 36.72], [5.29, 13.98, 36.72], [5.29, 16.8, 36.72], [3.95, 15.39, 34.76], [1.27, 15.39, 34.76], [1.27, 15.43, 32.85], [5.21, 14.05, 32.75], [0.02, 16.87, 32.81], [3.94, 15.44, 30.79], [1.27, 15.46, 30.84], [1.26, 15.52, 29.02], [5.3, 13.92, 28.98], [5.26, 16.78, 28.87], [3.96, 4.11, 46.3], [1.27, 4.09, 46.5], [1.28, 4.11, 44.59], [5.29, 2.69, 44.55], [5.29, 5.51, 44.55], [3.95, 4.11, 42.54], [1.27, 4.1, 42.58], [1.27, 4.1, 40.64], [5.29, 2.69, 40.64], [5.29, 5.51, 40.64], [3.95, 4.1, 38.68], [1.27, 4.1, 38.68], [1.27, 4.1, 36.72], [5.29, 2.69, 36.72], [5.29, 5.51, 36.72], [3.95, 4.1, 34.76], [1.27, 4.1, 34.76], [1.28, 4.17, 32.88], [5.21, 2.75, 32.83], [0.04, 5.58, 32.76], [3.97, 4.25, 30.81], [1.33, 3.94, 30.91], [1.28, 4.13, 29.13], [5.33, 2.62, 28.86], [5.34, 5.41, 29.0]], "relaxed_positions_A": [[1.34, 8.8, 7.26], [4.01, 2.08, 8.18], [4.02, 5.47, 8.12], [1.34, 3.07, 9.97], [1.34, 6.48, 10.15], [4.02, 0.19, 10.99], [4.02, 4.45, 12.52], [1.34, 2.18, 13.18], [1.34, 7.21, 13.58], [4.02, 1.26, 15.1], [4.02, 6.29, 15.5], [1.34, 4.02, 16.17], [1.34, 8.25, 17.73], [4.02, 2.05, 18.39], [4.02, 5.49, 18.79], [1.34, 2.98, 20.31], [1.34, 6.42, 20.71], [4.02, 0.22, 21.37], [4.01, 4.46, 22.9], [1.34, 2.21, 23.59], [1.32, 7.42, 24.1], [4.03, 0.9, 25.79], [3.99, 6.55, 26.21], [1.33, 4.28, 26.13], [1.34, 0.33, 7.26], [4.01, 10.55, 8.18], [4.02, 13.94, 8.12], [1.34, 11.54, 9.97], [1.34, 14.95, 10.15], [4.02, 8.66, 10.99], [4.02, 12.92, 12.52], [1.34, 10.65, 13.18], [1.34, 15.68, 13.58], [4.02, 9.72, 15.1], [4.02, 14.75, 15.5], [1.34, 12.48, 16.17], [1.34, 16.72, 17.73], [4.02, 10.52, 18.39], [4.02, 13.96, 18.79], [1.34, 11.45, 20.31], [1.34, 14.89, 20.71], [4.02, 8.69, 21.37], [4.0, 12.75, 22.81], [1.32, 10.55, 23.59], [1.33, 15.71, 23.91], [3.97, 9.97, 26.08], [4.0, 14.57, 25.55], [1.31, 12.76, 26.35], [1.29, 6.94, 46.3], [3.96, 6.93, 46.5], [3.96, 6.94, 44.6], [2.62, 5.52, 44.55], [2.62, 8.34, 44.55], [1.28, 6.94, 42.54], [3.96, 6.93, 42.58], [3.96, 6.93, 40.65], [2.62, 5.52, 40.65], [2.62, 8.34, 40.65], [1.28, 6.93, 38.69], [3.96, 6.93, 38.69], [3.96, 6.93, 36.73], [2.62, 5.52, 36.73], [2.62, 8.34, 36.73], [1.28, 6.93, 34.77], [3.96, 6.93, 34.77], [3.95, 7.0, 32.7], [2.74, 5.37, 32.81], [2.48, 8.23, 32.8], [1.28, 7.01, 30.62], [3.95, 6.96, 30.87], [3.96, 6.96, 28.55], [2.62, 5.45, 28.98], [2.63, 8.3, 28.79], [1.29, 12.59, 46.3], [3.96, 12.57, 46.5], [3.96, 12.58, 44.6], [2.62, 11.16, 44.55], [2.62, 13.99, 44.55], [1.28, 12.58, 42.54], [3.96, 12.57, 42.58], [3.96, 12.58, 40.65], [2.62, 11.17, 40.65], [2.62, 13.99, 40.65], [1.28, 12.58, 38.69], [3.96, 12.58, 38.69], [3.96, 12.58, 36.73], [2.62, 11.17, 36.73], [2.62, 13.99, 36.73], [1.28, 12.58, 34.77], [3.96, 12.58, 34.77], [3.96, 12.58, 32.83], [2.73, 11.04, 32.82], [2.52, 13.86, 32.77], [1.28, 12.59, 30.8], [3.96, 12.43, 30.83], [3.96, 12.68, 29.01], [2.62, 11.11, 28.73], [2.61, 13.94, 28.99], [3.96, 9.76, 46.3], [1.28, 9.75, 46.5], [1.29, 9.76, 44.6], [5.3, 8.34, 44.55], [5.3, 11.16, 44.55], [3.96, 9.76, 42.54], [1.28, 9.75, 42.58], [1.28, 9.76, 40.65], [5.3, 8.34, 40.65], [5.3, 11.17, 40.65], [3.96, 9.76, 38.69], [1.28, 9.76, 38.69], [1.28, 9.76, 36.73], [5.3, 8.34, 36.73], [5.3, 11.17, 36.73], [3.96, 9.76, 34.77], [1.28, 9.76, 34.77], [1.28, 9.77, 32.84], [5.18, 8.48, 32.79], [0.07, 11.28, 32.83], [3.96, 9.7, 30.66], [1.28, 9.79, 30.79], [1.28, 9.81, 28.96], [5.3, 8.3, 28.8], [5.29, 11.1, 28.72], [1.29, 1.3, 46.3], [3.96, 1.28, 46.5], [3.96, 1.29, 44.6], [2.62, 16.81, 44.55], [2.62, 2.7, 44.55], [1.28, 1.29, 42.54], [3.96, 1.28, 42.58], [3.96, 1.29, 40.65], [2.62, 16.81, 40.65], [2.62, 2.7, 40.65], [1.28, 1.29, 38.69], [3.96, 1.29, 38.69], [3.96, 1.29, 36.73], [2.62, 16.81, 36.73], [2.62, 2.7, 36.73], [1.28, 1.29, 34.77], [3.96, 1.29, 34.77], [3.95, 1.36, 32.87], [2.72, 16.68, 32.82], [2.5, 2.55, 32.86], [1.27, 1.31, 30.82], [3.94, 1.3, 30.87], [3.95, 1.38, 29.06], [2.62, 16.79, 28.88], [2.62, 2.65, 28.8], [3.96, 15.41, 46.3], [1.28, 15.4, 46.5], [1.29, 15.41, 44.6], [5.3, 13.99, 44.55], [5.3, 16.81, 44.55], [3.96, 15.41, 42.54], [1.28, 15.4, 42.58], [1.28, 15.4, 40.65], [5.3, 13.99, 40.65], [5.3, 16.81, 40.65], [3.96, 15.4, 38.69], [1.28, 15.4, 38.69], [1.28, 15.4, 36.73], [5.3, 13.99, 36.73], [5.3, 16.81, 36.73], [3.96, 15.4, 34.77], [1.28, 15.4, 34.77], [1.28, 15.44, 32.84], [5.2, 14.07, 32.77], [0.04, 16.89, 32.81], [3.96, 15.44, 30.78], [1.28, 15.46, 30.85], [1.28, 15.52, 29.02], [5.32, 13.93, 28.99], [5.28, 16.78, 28.9], [3.96, 4.12, 46.3], [1.28, 4.1, 46.5], [1.29, 4.12, 44.6], [5.3, 2.69, 44.55], [5.3, 5.52, 44.55], [3.96, 4.11, 42.54], [1.28, 4.11, 42.58], [1.28, 4.11, 40.65], [5.3, 2.7, 40.65], [5.3, 5.52, 40.65], [3.96, 4.11, 38.69], [1.28, 4.11, 38.69], [1.28, 4.11, 36.73], [5.3, 2.7, 36.73], [5.3, 5.52, 36.73], [3.96, 4.11, 34.77], [1.28, 4.11, 34.77], [1.29, 4.19, 32.87], [5.19, 2.78, 32.83], [0.06, 5.6, 32.78], [3.98, 4.24, 30.8], [1.31, 3.97, 30.91], [1.29, 4.15, 29.11], [5.31, 2.64, 28.86], [5.32, 5.44, 28.99]], "largest_force_eV_per_A": 0.047}, "run_times": ["structure search with the learned potential PET-MAD and D3 (198 atoms): 553 s on 16 vCPUs (Intel Xeon).", "r²SCAN+rVV10 potentials and edges of a bulk crystal in our DFT code, 2 runs (5 to 12 atoms): 4 to 11 s each on 16 vCPUs (AMD EPYC).", "HSE06 band edges of a bulk crystal in our DFT code, 2 runs (5 to 12 atoms): 5 to 7 s each on 16 vCPUs (AMD EPYC, Intel Xeon).", "r²SCAN+rVV10 relaxation of a slab in our DFT code, 5 runs (48 to 198 atoms): 81 to 1,056 s each on 16 vCPUs (Intel Xeon).", "r²SCAN+rVV10 single point of a slab in our DFT code, 5 runs (48 to 198 atoms): 50 to 436 s each on 16 vCPUs (Intel Xeon)."]}